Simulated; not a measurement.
{"formula": "TcCl4F", "space_group": "P-1", "property": "orbital make-up of the electronic states", "method": {"name": "r²SCAN+rVV10, with Löwdin's projections of the states", "program": "our DFT code", "known_error": "In our tests on 61 crystals, our DFT code and VASP agreed within 0.05 eV on a centre and 1 point on a share nine times in ten, but another choice of orbitals often changes a share by 10 to 60% of itself, and typically moves a centre by 0.1 eV, or by 0.3 for an early metal's d and 0.7 for a metal's p."}, "notes": ["Our DFT code projects the states on free atoms' orbitals, made orthogonal by Löwdin's method, and our own script averages over energy, so counts and shares are approximate.", "A shell's centre is the mean energy of the middle 80% of its filled states, over all its element's atoms, and its marks are the means around their 10% and 90% points. Its count includes its share of the bonds, so a formally empty shell has one too.", "What a shell has below the lowest energy that is counted, as in the 2s bands of N, O and F, is left out, so its count can be short.", "Energies are from the Fermi level, and states are counted down to −12 eV. A shell may have gaps between its marks, so its centre is a mean and needn't be a level. Weight in a distant band can pull a mark far out, and the centre too.", "Densities of states are of both spins, and are converged to about 5%, except beside narrow peaks and in dips. Those at the Fermi level are averaged over about 0.1 eV, so beside a steep edge they take in its tail.", "The rest of the states lies in shells that aren't named, such as most elements' outer s, or in no orbital, as between the atoms. Most metals' empty p shells aren't projected on, so their neighbours' counts and shares take in part of that weight.", "The remaining notes are on the crystal's structure and ground state.", "The crystal's molecules are separate and have unpaired electrons, so the run could miss a gap that needs those to stay on their own molecules, or the molecules to distort or pair up.", "Without a U, r²SCAN+rVV10 can turn an insulating oxide or halide with moments into a metal.", "r²SCAN+rVV10 can give a metal moments that are too large, or that the real one lacks, and can choose the wrong order."], "caution": "The crystal's structure or ground state is in some doubt; see the notes after the results.", "structure": {"cell": {"a": 8.493, "b": 8.679, "c": 9.492, "alpha": 76.26, "beta": 59.03, "gamma": 70.23}, "sites": [["Tc", "2i", 0.0354, 0.2932, 0.2738], ["Tc", "2i", 0.244, 0.2294, 0.7896], ["Cl", "2i", 0.039, 0.8235, 0.1174], ["Cl", "2i", 0.0785, 0.6688, 0.4652], ["Cl", "2i", 0.1842, 0.0312, 0.2961], ["Cl", "2i", 0.2258, 0.7599, 0.6919], ["Cl", "2i", 0.2946, 0.3888, 0.1743], ["Cl", "2i", 0.3483, 0.1922, 0.5292], ["Cl", "2i", 0.3834, 0.9763, 0.8506], ["Cl", "2i", 0.4787, 0.3398, 0.7331], ["F", "2i", 0.1002, 0.4668, 0.7593], ["F", "2i", 0.1291, 0.2869, 0.0268]], "relaxed_in": "r²SCAN+rVV10", "starting_structure": "a guess, made by putting other elements into another crystal's structure, and relaxing or resizing it with learned potentials"}, "values": {"filled_shells": {"Tc 4d": {"electrons_per_atom": 4.9, "centre_eV": -3.66, "lower_mark_eV": -6.2, "upper_mark_eV": -0.3}, "Cl 3p": {"electrons_per_atom": 5.2, "centre_eV": -2.59, "lower_mark_eV": -4.6, "upper_mark_eV": -1.1}, "F 2p": {"electrons_per_atom": 5.6, "centre_eV": -4.85, "lower_mark_eV": -7.0, "upper_mark_eV": -2.4}}, "states_at_the_fermi_level_per_eV_per_atom": 0.33, "mean_states_per_eV_per_atom_in_ranges_from_the_fermi_level": {"−1.5 to 0 eV": 0.69, "−0.3 to 0 eV": 0.57, "0 to 0.3 eV": 0.36, "0 to 1.5 eV": 0.3}, "shares_at_the_fermi_level_percent": {"Cl 3p": 55, "Tc 4d": 41, "F 2p": 2, "the rest": 1}, "states_at_the_fermi_level_per_eV_per_atom_of_its_element": {"Tc 4d": 0.83, "Cl 3p": 0.28, "F 2p": 0.039}}, "ground_state": {"method": "r²SCAN+rVV10", "program": "our DFT code", "energy_above_hull_meV_per_atom": 10, "magnetic_order": "antiferromagnetic"}, "notes_on_the_results": {"notes": ["Within 1.5 eV of the Fermi level the density of states, per eV and atom and averaged over about 0.1 eV, is highest (1.73) at −1.40 eV. It stays above half of that from −1.88 to −1.07 eV, which reaches beyond those 1.5 eV. Unaveraged, it is under 0.002, as in a gap or a very light band, from about +0.48 to +1.08 eV.", "The remaining notes are on the crystal's structure and ground state.", "The crystal's relaxation moved far from the starting structure."]}, "run_times": {"this_property": ["Our DFT code, r²SCAN+rVV10 single point with density of states (48 atoms, 75 k-points, 288-point k-mesh for the density of states, spin-polarised): 11 min on 16 vCPUs (AMD EPYC)."]}}